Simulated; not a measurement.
{"series": "Thermal ALD on W(110) from W((CH3)3CN)2(N(CH3)2)2", "what_changes": "the co-reactant", "about": "These values are gathered from the members' own records, and the series may have further members that aren't given here. A pair of members is compared in the methods that have both. The methods disagree on it if two put it in opposite orders, each by more than any stated margin, and it's otherwise too close to tell if one is within that margin. Signs are counted likewise. A percentage is null where the mean size is within the margin. Agreement between methods doesn't show that they're right.", "quantities": [{"quantity": "the lowest temperature at which the film grows, limited or not, in K", "methods_and_checks": ["Our own mean-field simulations of thermal ALD on one face of the film, every 25 °C from 50 to 650 °C, with rate constants from plane-wave DFT: rev-vdW-DF2's structures and vibrations, and each functional's single points. Doses are 10 Pa of the precursor for 2 s and 100 Pa of each co-reactant for 10 s. optB88-vdW is close kin to rev-vdW-DF2, and RPBE has no dispersion, which can give a molecule a false barrier to landing. The model has only the film's own surface and buries free carbon only where a quantity says so, so it can miss the decomposition that ends a real window. It assumes that by-products never return, so that an uphill cycle can run, that a dose of Si or B limits itself, and that just one layer of a compound film can react in a cycle, and mixes freely. It also assumes that H and a co-reactant's own species don't crowd the precursor's, though in DFT's layers they do. Many windows rest on that, so a note gives rev-vdW-DF2's value with shared crowding where it differs. Each cycle has its own list of steps, whose choice can change a carbon-bearing precursor's growth hundreds of times, and decide whether there is any. A full layer can jam, since a step's products need their whole size in it, which can give a false lack of growth. Growth can be very sensitive to those sizes: making one residue 7% smaller cut one cycle's a hundredfold, and giving fragments that differ only in H their own sizes, in place of one, moved some onsets by over 200 K, in several functionals alike. Growth counts as the film's where it's near its composition, the precursor doesn't go on depositing with its residues, and no one foreign solid stays favoured, with over one atom a nm² of its foreign elements on the face, through all the doses (in unlimited growth, the precursor's) of the last cycle, or of most of the last ones where they swing. One usually is after some dose, so a real film may be impure. Growth doesn't count as self-limited where a longer dose of the precursor, or of a co-reactant with Al or Zn, was found to raise the deposit steeply, to several layers. All four functionals put every checked deposition from a halide, a carbonyl or RuO4 too far uphill, by about half of its enthalpy's mean size, so a lack of growth, or etching, may be false even where they agree. This model missed our pass mark against published processes (70% of each outcome right, and temperatures within 50 K, better than guessing their median and 75% in order). So did an earlier version, whose cases guided its changes. It ran at its own doses, on flat faces, and is fitted to no case, but wasn't built blind to any. Growth counted, self-limited or not, at any temperature that the paper tried, unless one foreign solid stayed favoured. The figures are rev-vdW-DF2's. Its new cases are too few for a pass. Of 6 processes that grew the metal, it grew it in 3, but all of those are just old cases with one more dose. In 6 that grew an oxide or a nitride, it grew no metal, but nothing else either. For 7 precursors, its temperatures of decomposition were a mean 219 K from the published ones (42% of the absolute temperature; +162 K with its sign), or 120 K (23%; +40 K) if their carbon can become graphite, against 85 K for guessing their median. Many of the published ones are only upper bounds, and one is disputed. On the old cases, which are no test of the changes, it grew the metal in 19 of the 24 that did (RPBE in 4, and rev-vdW-DF2 in 2 if every adsorbate crowds every other), and wrongly in 3 of the 11 that didn't. It was off by 78 K (16%; +58 K) in 18 lowest reported temperatures of growth, against 47 K for guessing, and by 267 K (50%; +255 K) in 8 of decomposition, or 126 K (24%; +37 K) with graphite, against 86 K. Temperatures outside 50 to 650 °C count as those ends, and without graphite 9 of the 15 precursors didn't decompose below 650 °C. Most of the processes that grew the metal burn the ligands of Ru, Rh or Ir, and none confirms the model's growth from a chloride, or of a silicide or an aluminide. The model also missed our pass mark on published processes for Co, Cu, Ni, Pt, W and four nitrides, with no silicide or aluminide among them. They were listed beforehand, but the model was then changed after runs on closely related cycles, and a few weren't calculated. In rev-vdW-DF2 it grew the metal in 13 of 15 that did (7 if every adsorbate crowds every other, and 4 in RPBE), though two of those were only a Cu precursor's own decomposition. The count stayed at 13 until more of nitrogen's steps were added, which made it 14, but that came after these results had been seen, so the gain is no test. It grew the metal in just 2 of 12 more that had been set aside as poorer tests. It grew a conducting nitride in 2 of 10 that did, and only from 450 °C. Of 28 that gave an oxide, another nitride or nothing, it wrongly grew the conductor in 11 (4 with that crowding), and nothing in 14. With O₂ or O₃ as the only co-reactant, all 12 processes of Co, Cu, Ni and W really gave oxides, but it gave the metal in 7. It was off by a mean 122 K (23% of the absolute temperature; +89 K with its sign) in 11 lowest reported temperatures of growth, most of all on the nitrides, against 79 K for guessing their median. In 11 temperatures of decomposition, many only bounds and none on Cu or Ni, it was off by 264 K (51%; +264 K), or 135 K (26%; +84 K) with graphite, against 66 K. Those figures count as 650 °C the 2 that didn't grow below that, and the 7 that didn't decompose (1 with graphite)."], "members": [{"member": "(CH3)2NNH2", "note": "None up to 923 K in rev-vdW-DF2, r²SCAN+rVV10, optB88-vdW and RPBE. The precursor's carbon has no sink in the model's main runs, so any that stays shuts the face, and limits the growth by assumption. A lack of deposition by the precursor alone, or a window's upper end, is therefore no sign that it's stable. In the other limit, if its carbon can also become graphite with no barrier, which may be too easy, the precursor alone first goes on depositing at 450 °C in rev-vdW-DF2. Only bare C atoms and chains become graphite, so any other fragments can jam the face, and delay that by over 100 K."}, {"member": "(CH3)3CNH2", "note": "None up to 923 K in rev-vdW-DF2, r²SCAN+rVV10, optB88-vdW and RPBE. The precursor's carbon has no sink in the model's main runs, so any that stays shuts the face, and limits the growth by assumption. A lack of deposition by the precursor alone, or a window's upper end, is therefore no sign that it's stable. In the other limit, if its carbon can also become graphite with no barrier, which may be too easy, the precursor alone first goes on depositing at 450 °C in rev-vdW-DF2. Only bare C atoms and chains become graphite, so any other fragments can jam the face, and delay that by over 100 K."}, {"member": "Al(CH3)3", "note": "None up to 923 K in rev-vdW-DF2, r²SCAN+rVV10, optB88-vdW and RPBE. The precursor's carbon has no sink in the model's main runs, so any that stays shuts the face, and limits the growth by assumption. A lack of deposition by the precursor alone, or a window's upper end, is therefore no sign that it's stable. In the other limit, if its carbon can also become graphite with no barrier, which may be too easy, the precursor alone first goes on depositing at 450 °C in rev-vdW-DF2. Only bare C atoms and chains become graphite, so any other fragments can jam the face, and delay that by over 100 K."}, {"member": "AlH3(N(CH3)3)", "note": "None up to 923 K in rev-vdW-DF2, r²SCAN+rVV10, optB88-vdW and RPBE. The precursor's carbon has no sink in the model's main runs, so any that stays shuts the face, and limits the growth by assumption. A lack of deposition by the precursor alone, or a window's upper end, is therefore no sign that it's stable. In the other limit, if its carbon can also become graphite with no barrier, which may be too easy, the precursor alone first goes on depositing at 450 °C in rev-vdW-DF2. Only bare C atoms and chains become graphite, so any other fragments can jam the face, and delay that by over 100 K."}, {"member": "B2H6", "note": "None up to 923 K in rev-vdW-DF2, r²SCAN+rVV10, optB88-vdW and RPBE. The precursor's carbon has no sink in the model's main runs, so any that stays shuts the face, and limits the growth by assumption. A lack of deposition by the precursor alone, or a window's upper end, is therefore no sign that it's stable. In the other limit, if its carbon can also become graphite with no barrier, which may be too easy, the precursor alone first goes on depositing at 450 °C in rev-vdW-DF2. Only bare C atoms and chains become graphite, so any other fragments can jam the face, and delay that by over 100 K."}, {"member": "CH3CH(CH3)OH", "note": "None up to 923 K in rev-vdW-DF2, r²SCAN+rVV10, optB88-vdW and RPBE. The precursor's carbon has no sink in the model's main runs, so any that stays shuts the face, and limits the growth by assumption. A lack of deposition by the precursor alone, or a window's upper end, is therefore no sign that it's stable. In the other limit, if its carbon can also become graphite with no barrier, which may be too easy, the precursor alone first goes on depositing at 450 °C in rev-vdW-DF2. Only bare C atoms and chains become graphite, so any other fragments can jam the face, and delay that by over 100 K."}, {"member": "CH3CH2I and then H2", "note": "None up to 923 K in rev-vdW-DF2, r²SCAN+rVV10, optB88-vdW and RPBE. The precursor's carbon has no sink in the model's main runs, so any that stays shuts the face, and limits the growth by assumption. A lack of deposition by the precursor alone, or a window's upper end, is therefore no sign that it's stable. In the other limit, if its carbon can also become graphite with no barrier, which may be too easy, the precursor alone first goes on depositing at 450 °C in rev-vdW-DF2. Only bare C atoms and chains become graphite, so any other fragments can jam the face, and delay that by over 100 K."}, {"member": "CH3CH2OH", "note": "None up to 923 K in rev-vdW-DF2, r²SCAN+rVV10, optB88-vdW and RPBE. The precursor's carbon has no sink in the model's main runs, so any that stays shuts the face, and limits the growth by assumption. A lack of deposition by the precursor alone, or a window's upper end, is therefore no sign that it's stable. In the other limit, if its carbon can also become graphite with no barrier, which may be too easy, the precursor alone first goes on depositing at 450 °C in rev-vdW-DF2. Only bare C atoms and chains become graphite, so any other fragments can jam the face, and delay that by over 100 K."}, {"member": "CH3OH", "note": "None up to 923 K in rev-vdW-DF2, r²SCAN+rVV10, optB88-vdW and RPBE. The precursor's carbon has no sink in the model's main runs, so any that stays shuts the face, and limits the growth by assumption. A lack of deposition by the precursor alone, or a window's upper end, is therefore no sign that it's stable. In the other limit, if its carbon can also become graphite with no barrier, which may be too easy, the precursor alone first goes on depositing at 450 °C in rev-vdW-DF2. Only bare C atoms and chains become graphite, so any other fragments can jam the face, and delay that by over 100 K."}, {"member": "H2", "note": "None up to 923 K in rev-vdW-DF2, r²SCAN+rVV10, optB88-vdW and RPBE. The precursor's carbon has no sink in the model's main runs, so any that stays shuts the face, and limits the growth by assumption. A lack of deposition by the precursor alone, or a window's upper end, is therefore no sign that it's stable. In the other limit, if its carbon can also become graphite with no barrier, which may be too easy, the precursor alone first goes on depositing at 450 °C in rev-vdW-DF2. Only bare C atoms and chains become graphite, so any other fragments can jam the face, and delay that by over 100 K."}, {"member": "H2O", "note": "None up to 923 K in RPBE. With shared crowding, none. At 475 °C rev-vdW-DF2 favours solid WC after W((CH3)3CN)2(N(CH3)2)2, by 0.25 eV an atom; and W17O47 after H2O, by 0.69 eV an atom. The model keeps such atoms on top, for another dose to remove, so a real film may be less pure, or that solid. The precursor's carbon has no sink in the model's main runs, so any that stays shuts the face, and limits the growth by assumption. A lack of deposition by the precursor alone, or a window's upper end, is therefore no sign that it's stable. In the other limit, if its carbon can also become graphite with no barrier, which may be too easy, the precursor alone first goes on depositing at 450 °C in rev-vdW-DF2. Only bare C atoms and chains become graphite, so any other fragments can jam the face, and delay that by over 100 K. Near or below the simulated amounts of O*, DFT's layers rebuild the face or react, so their saturation is unsure, and a real face may go on reacting.", "rev-vdW-DF2": 748.0, "r²SCAN+rVV10": 798.0, "optB88-vdW": 748.0}, {"member": "H2O2", "note": "None up to 923 K in RPBE. With shared crowding, none. At 475 °C rev-vdW-DF2 favours solid WC after W((CH3)3CN)2(N(CH3)2)2, by 0.25 eV an atom; and W17O47 after H2O2, by 1.50 eV an atom. The model keeps such atoms on top, for another dose to remove, so a real film may be less pure, or that solid. The precursor's carbon has no sink in the model's main runs, so any that stays shuts the face, and limits the growth by assumption. A lack of deposition by the precursor alone, or a window's upper end, is therefore no sign that it's stable. In the other limit, if its carbon can also become graphite with no barrier, which may be too easy, the precursor alone first goes on depositing at 450 °C in rev-vdW-DF2. Only bare C atoms and chains become graphite, so any other fragments can jam the face, and delay that by over 100 K. Near or below the simulated amounts of O*, DFT's layers rebuild the face or react, so their saturation is unsure, and a real face may go on reacting.", "rev-vdW-DF2": 748.0, "r²SCAN+rVV10": 798.0, "optB88-vdW": 773.0}, {"member": "HCHO", "note": "None up to 923 K in rev-vdW-DF2, r²SCAN+rVV10, optB88-vdW and RPBE. In r²SCAN+rVV10 it may lie at a temperature above 673 K whose equations couldn't be integrated. The cycles already deposit from 798 K in rev-vdW-DF2 (solid WC), 898 K in r²SCAN+rVV10 (solid WC) and 773 K in optB88-vdW (solid WC), and only the favouring of that solid keeps this from counting. How much of it would form wasn't calculated. The precursor's carbon has no sink in the model's main runs, so any that stays shuts the face, and limits the growth by assumption. A lack of deposition by the precursor alone, or a window's upper end, is therefore no sign that it's stable. In the other limit, if its carbon can also become graphite with no barrier, which may be too easy, the precursor alone first goes on depositing at 450 °C in rev-vdW-DF2. Only bare C atoms and chains become graphite, so any other fragments can jam the face, and delay that by over 100 K. In rev-vdW-DF2, r²SCAN+rVV10 and optB88-vdW the equations couldn't be integrated at some temperatures up to 400 °C, which count as giving no growth. Near or below the simulated amounts of O*, DFT's layers rebuild the face or react, so their saturation is unsure, and a real face may go on reacting."}, {"member": "HCOOH", "note": "None up to 923 K in RPBE. With shared crowding, none. At 475 °C rev-vdW-DF2 favours solid WC after W((CH3)3CN)2(N(CH3)2)2, by 0.25 eV an atom; and W17O47 after HCOOH, by 0.75 eV an atom. The model keeps such atoms on top, for another dose to remove, so a real film may be less pure, or that solid. The precursor's carbon has no sink in the model's main runs, so any that stays shuts the face, and limits the growth by assumption. A lack of deposition by the precursor alone, or a window's upper end, is therefore no sign that it's stable. In the other limit, if its carbon can also become graphite with no barrier, which may be too easy, the precursor alone first goes on depositing at 450 °C in rev-vdW-DF2. Only bare C atoms and chains become graphite, so any other fragments can jam the face, and delay that by over 100 K. Near or below the simulated amounts of O*, DFT's layers rebuild the face or react, so their saturation is unsure, and a real face may go on reacting.", "rev-vdW-DF2": 748.0, "r²SCAN+rVV10": 798.0, "optB88-vdW": 748.0}, {"member": "HI and then H2", "note": "None up to 923 K in rev-vdW-DF2, r²SCAN+rVV10, optB88-vdW and RPBE. The precursor's carbon has no sink in the model's main runs, so any that stays shuts the face, and limits the growth by assumption. A lack of deposition by the precursor alone, or a window's upper end, is therefore no sign that it's stable. In the other limit, if its carbon can also become graphite with no barrier, which may be too easy, the precursor alone first goes on depositing at 450 °C in rev-vdW-DF2. Only bare C atoms and chains become graphite, so any other fragments can jam the face, and delay that by over 100 K."}, {"member": "N2H4", "note": "None up to 923 K in rev-vdW-DF2, r²SCAN+rVV10, optB88-vdW and RPBE. With shared crowding, 773 K. The cycles already deposit from 923 K in rev-vdW-DF2 (solid WC) and 873 K in optB88-vdW (solid WC), and only the favouring of that solid keeps this from counting. How much of it would form wasn't calculated. The precursor's carbon has no sink in the model's main runs, so any that stays shuts the face, and limits the growth by assumption. A lack of deposition by the precursor alone, or a window's upper end, is therefore no sign that it's stable. In the other limit, if its carbon can also become graphite with no barrier, which may be too easy, the precursor alone first goes on depositing at 450 °C in rev-vdW-DF2. Only bare C atoms and chains become graphite, so any other fragments can jam the face, and delay that by over 100 K. Near or below the simulated amounts of NH* and N*, DFT's layers rebuild the face or react, so their saturation is unsure, and a real face may go on reacting."}, {"member": "N2O", "note": "None up to 923 K in RPBE. With shared crowding, none. The cycles already deposit from 698 K in optB88-vdW (solid W2N), and only the favouring of that solid keeps this from counting. How much of it would form wasn't calculated. At 450 °C rev-vdW-DF2 favours solid WC after W((CH3)3CN)2(N(CH3)2)2, by 0.27 eV an atom; and W17O47 after N2O, by 1.61 eV an atom. The model keeps such atoms on top, for another dose to remove, so a real film may be less pure, or that solid. The precursor's carbon has no sink in the model's main runs, so any that stays shuts the face, and limits the growth by assumption. A lack of deposition by the precursor alone, or a window's upper end, is therefore no sign that it's stable. In the other limit, if its carbon can also become graphite with no barrier, which may be too easy, the precursor alone first goes on depositing at 450 °C in rev-vdW-DF2. Only bare C atoms and chains become graphite, so any other fragments can jam the face, and delay that by over 100 K. Near or below the simulated amounts of O*, DFT's layers rebuild the face or react, so their saturation is unsure, and a real face may go on reacting.", "rev-vdW-DF2": 723.0, "r²SCAN+rVV10": 798.0, "optB88-vdW": 723.0}, {"member": "NH3", "note": "None up to 923 K in rev-vdW-DF2, r²SCAN+rVV10, optB88-vdW and RPBE. The precursor's carbon has no sink in the model's main runs, so any that stays shuts the face, and limits the growth by assumption. A lack of deposition by the precursor alone, or a window's upper end, is therefore no sign that it's stable. In the other limit, if its carbon can also become graphite with no barrier, which may be too easy, the precursor alone first goes on depositing at 450 °C in rev-vdW-DF2. Only bare C atoms and chains become graphite, so any other fragments can jam the face, and delay that by over 100 K. Near or below the simulated amounts of NH* and N*, DFT's layers rebuild the face or react, so their saturation is unsure, and a real face may go on reacting."}, {"member": "NH3 and then H2", "note": "None up to 923 K in rev-vdW-DF2, r²SCAN+rVV10, optB88-vdW and RPBE. The precursor's carbon has no sink in the model's main runs, so any that stays shuts the face, and limits the growth by assumption. A lack of deposition by the precursor alone, or a window's upper end, is therefore no sign that it's stable. In the other limit, if its carbon can also become graphite with no barrier, which may be too easy, the precursor alone first goes on depositing at 450 °C in rev-vdW-DF2. Only bare C atoms and chains become graphite, so any other fragments can jam the face, and delay that by over 100 K. Near or below the simulated amounts of NH* and N*, DFT's layers rebuild the face or react, so their saturation is unsure, and a real face may go on reacting."}, {"member": "O2", "note": "None up to 923 K in RPBE. With shared crowding, none. At 475 °C rev-vdW-DF2 favours solid WC after W((CH3)3CN)2(N(CH3)2)2, by 0.25 eV an atom; and W17O47 after O2, by 1.60 eV an atom. The model keeps such atoms on top, for another dose to remove, so a real film may be less pure, or that solid. With O2 or O3 alone, all 12 checked published processes of Co, Cu, Ni and W gave oxides, which can't grow in these cycles, so the growth of metallic W is probably false. The precursor's carbon has no sink in the model's main runs, so any that stays shuts the face, and limits the growth by assumption. A lack of deposition by the precursor alone, or a window's upper end, is therefore no sign that it's stable. In the other limit, if its carbon can also become graphite with no barrier, which may be too easy, the precursor alone first goes on depositing at 450 °C in rev-vdW-DF2. Only bare C atoms and chains become graphite, so any other fragments can jam the face, and delay that by over 100 K. Near or below the simulated amounts of O*, DFT's layers rebuild the face or react, so their saturation is unsure, and a real face may go on reacting.", "rev-vdW-DF2": 748.0, "r²SCAN+rVV10": 798.0, "optB88-vdW": 773.0}, {"member": "O2 and then CH3OH", "note": "None up to 923 K in RPBE. With shared crowding, none. At 525 °C rev-vdW-DF2 favours solid WC after W((CH3)3CN)2(N(CH3)2)2, by 0.27 eV an atom; and W17O47 after O2, by 1.55 eV an atom; and WC after CH3OH, by 0.28 eV an atom. The model keeps such atoms on top, for another dose to remove, so a real film may be less pure, or that solid. The precursor's carbon has no sink in the model's main runs, so any that stays shuts the face, and limits the growth by assumption. A lack of deposition by the precursor alone, or a window's upper end, is therefore no sign that it's stable. In the other limit, if its carbon can also become graphite with no barrier, which may be too easy, the precursor alone first goes on depositing at 450 °C in rev-vdW-DF2. Only bare C atoms and chains become graphite, so any other fragments can jam the face, and delay that by over 100 K. Near or below the simulated amounts of O*, DFT's layers rebuild the face or react, so their saturation is unsure, and a real face may go on reacting.", "rev-vdW-DF2": 798.0, "r²SCAN+rVV10": 898.0, "optB88-vdW": 773.0}, {"member": "O2 and then H2", "note": "None up to 923 K in RPBE. With shared crowding, none. At 475 °C rev-vdW-DF2 favours solid WC after W((CH3)3CN)2(N(CH3)2)2, by 0.25 eV an atom; and W17O47 after O2, by 1.60 eV an atom; and W17O47 after H2, by 0.04 eV an atom. The model keeps such atoms on top, for another dose to remove, so a real film may be less pure, or that solid. The precursor's carbon has no sink in the model's main runs, so any that stays shuts the face, and limits the growth by assumption. A lack of deposition by the precursor alone, or a window's upper end, is therefore no sign that it's stable. In the other limit, if its carbon can also become graphite with no barrier, which may be too easy, the precursor alone first goes on depositing at 450 °C in rev-vdW-DF2. Only bare C atoms and chains become graphite, so any other fragments can jam the face, and delay that by over 100 K. Near or below the simulated amounts of O*, DFT's layers rebuild the face or react, so their saturation is unsure, and a real face may go on reacting.", "rev-vdW-DF2": 748.0, "r²SCAN+rVV10": 798.0, "optB88-vdW": 748.0}, {"member": "O2 and then NH3", "note": "None up to 923 K in RPBE. With shared crowding, none. The cycles already deposit from 698 K in optB88-vdW (solid W2N), and only the favouring of that solid keeps this from counting. How much of it would form wasn't calculated. At 450 °C rev-vdW-DF2 favours solid WC after W((CH3)3CN)2(N(CH3)2)2, by 0.27 eV an atom; and W17O47 after O2, by 1.62 eV an atom; and W17O47 after NH3, by 1.36 eV an atom. The model keeps such atoms on top, for another dose to remove, so a real film may be less pure, or that solid. The precursor's carbon has no sink in the model's main runs, so any that stays shuts the face, and limits the growth by assumption. A lack of deposition by the precursor alone, or a window's upper end, is therefore no sign that it's stable. In the other limit, if its carbon can also become graphite with no barrier, which may be too easy, the precursor alone first goes on depositing at 450 °C in rev-vdW-DF2. Only bare C atoms and chains become graphite, so any other fragments can jam the face, and delay that by over 100 K. Near or below the simulated amounts of O*, DFT's layers rebuild the face or react, so their saturation is unsure, and a real face may go on reacting.", "rev-vdW-DF2": 723.0, "r²SCAN+rVV10": 773.0, "optB88-vdW": 723.0}, {"member": "O3", "note": "None up to 923 K in RPBE. With shared crowding, none. At 475 °C rev-vdW-DF2 favours solid WC after W((CH3)3CN)2(N(CH3)2)2, by 0.25 eV an atom; and W17O47 after O3, by 1.75 eV an atom. The model keeps such atoms on top, for another dose to remove, so a real film may be less pure, or that solid. With O2 or O3 alone, all 12 checked published processes of Co, Cu, Ni and W gave oxides, which can't grow in these cycles, so the growth of metallic W is probably false. The precursor's carbon has no sink in the model's main runs, so any that stays shuts the face, and limits the growth by assumption. A lack of deposition by the precursor alone, or a window's upper end, is therefore no sign that it's stable. In the other limit, if its carbon can also become graphite with no barrier, which may be too easy, the precursor alone first goes on depositing at 450 °C in rev-vdW-DF2. Only bare C atoms and chains become graphite, so any other fragments can jam the face, and delay that by over 100 K. Near or below the simulated amounts of O*, DFT's layers rebuild the face or react, so their saturation is unsure, and a real face may go on reacting.", "rev-vdW-DF2": 748.0, "r²SCAN+rVV10": 798.0, "optB88-vdW": 748.0}, {"member": "O3 and then H2", "note": "None up to 923 K in RPBE. With shared crowding, none. At 475 °C rev-vdW-DF2 favours solid WC after W((CH3)3CN)2(N(CH3)2)2, by 0.25 eV an atom; and W17O47 after O3, by 1.75 eV an atom; and W17O47 after H2, by 0.04 eV an atom. The model keeps such atoms on top, for another dose to remove, so a real film may be less pure, or that solid. The precursor's carbon has no sink in the model's main runs, so any that stays shuts the face, and limits the growth by assumption. A lack of deposition by the precursor alone, or a window's upper end, is therefore no sign that it's stable. In the other limit, if its carbon can also become graphite with no barrier, which may be too easy, the precursor alone first goes on depositing at 450 °C in rev-vdW-DF2. Only bare C atoms and chains become graphite, so any other fragments can jam the face, and delay that by over 100 K. Near or below the simulated amounts of O*, DFT's layers rebuild the face or react, so their saturation is unsure, and a real face may go on reacting.", "rev-vdW-DF2": 748.0, "r²SCAN+rVV10": 798.0, "optB88-vdW": 723.0}, {"member": "Si2H6", "note": "None up to 923 K in rev-vdW-DF2, r²SCAN+rVV10, optB88-vdW and RPBE. The precursor's carbon has no sink in the model's main runs, so any that stays shuts the face, and limits the growth by assumption. A lack of deposition by the precursor alone, or a window's upper end, is therefore no sign that it's stable. In the other limit, if its carbon can also become graphite with no barrier, which may be too easy, the precursor alone first goes on depositing at 450 °C in rev-vdW-DF2. Only bare C atoms and chains become graphite, so any other fragments can jam the face, and delay that by over 100 K."}, {"member": "SiH(CH3)3", "note": "None up to 923 K in rev-vdW-DF2, r²SCAN+rVV10, optB88-vdW and RPBE. The precursor's carbon has no sink in the model's main runs, so any that stays shuts the face, and limits the growth by assumption. A lack of deposition by the precursor alone, or a window's upper end, is therefore no sign that it's stable. In the other limit, if its carbon can also become graphite with no barrier, which may be too easy, the precursor alone first goes on depositing at 450 °C in rev-vdW-DF2. Only bare C atoms and chains become graphite, so any other fragments can jam the face, and delay that by over 100 K."}, {"member": "SiH4", "note": "None up to 923 K in rev-vdW-DF2, r²SCAN+rVV10, optB88-vdW and RPBE. The precursor's carbon has no sink in the model's main runs, so any that stays shuts the face, and limits the growth by assumption. A lack of deposition by the precursor alone, or a window's upper end, is therefore no sign that it's stable. In the other limit, if its carbon can also become graphite with no barrier, which may be too easy, the precursor alone first goes on depositing at 450 °C in rev-vdW-DF2. Only bare C atoms and chains become graphite, so any other fragments can jam the face, and delay that by over 100 K."}, {"member": "Zn(C2H5)2", "note": "None up to 923 K in rev-vdW-DF2, r²SCAN+rVV10, optB88-vdW and RPBE. The precursor's carbon has no sink in the model's main runs, so any that stays shuts the face, and limits the growth by assumption. A lack of deposition by the precursor alone, or a window's upper end, is therefore no sign that it's stable. In the other limit, if its carbon can also become graphite with no barrier, which may be too easy, the precursor alone first goes on depositing at 450 °C in rev-vdW-DF2. Only bare C atoms and chains become graphite, so any other fragments can jam the face, and delay that by over 100 K. Zn leaves as fast as its vapour pressure in the model allows at 50 °C in rev-vdW-DF2; 200 to 250 °C in r²SCAN+rVV10. That rate is an upper bound, and the pressure can be several powers of ten off, so any etching, onset or end of growth there is unsure."}, {"member": "chd", "note": "None up to 923 K in rev-vdW-DF2, r²SCAN+rVV10, optB88-vdW and RPBE. The precursor's carbon has no sink in the model's main runs, so any that stays shuts the face, and limits the growth by assumption. A lack of deposition by the precursor alone, or a window's upper end, is therefore no sign that it's stable. In the other limit, if its carbon can also become graphite with no barrier, which may be too easy, the precursor alone first goes on depositing at 450 °C in rev-vdW-DF2. Only bare C atoms and chains become graphite, so any other fragments can jam the face, and delay that by over 100 K."}], "agreement": {"margin": 25.0, "all methods": {"on_each_member's_sign": {"agree": 10, "disagree": 0}, "on_each_pair's_order": {"agree": 3, "disagree": 0, "too_close_to_tell": 42}}, "r²SCAN+rVV10 against rev-vdW-DF2": {"on_each_member's_sign": {"agree": 10, "disagree": 0}, "on_each_pair's_order": {"agree": 9, "disagree": 0, "too_close_to_tell": 36}, "mean_difference": 57.5, "mean_absolute_difference_as_percent_of_the_mean_size": 7.7, "mean_absolute_difference_in_changes_between_members_as_percent_of_their_mean_size": null}, "optB88-vdW against rev-vdW-DF2": {"on_each_member's_sign": {"agree": 10, "disagree": 0}, "on_each_pair's_order": {"agree": 3, "disagree": 0, "too_close_to_tell": 42}, "mean_difference": 0.0, "mean_absolute_difference_as_percent_of_the_mean_size": 1.3, "mean_absolute_difference_in_changes_between_members_as_percent_of_their_mean_size": null}}}, {"quantity": "the width of the film's window of self-limited growth up to 400 °C, in K (25 for each temperature in it)", "methods_and_checks": ["Our own mean-field simulations of thermal ALD on one face of the film, every 25 °C from 50 to 650 °C, with rate constants from plane-wave DFT: rev-vdW-DF2's structures and vibrations, and each functional's single points. Doses are 10 Pa of the precursor for 2 s and 100 Pa of each co-reactant for 10 s. optB88-vdW is close kin to rev-vdW-DF2, and RPBE has no dispersion, which can give a molecule a false barrier to landing. The model has only the film's own surface and buries free carbon only where a quantity says so, so it can miss the decomposition that ends a real window. It assumes that by-products never return, so that an uphill cycle can run, that a dose of Si or B limits itself, and that just one layer of a compound film can react in a cycle, and mixes freely. It also assumes that H and a co-reactant's own species don't crowd the precursor's, though in DFT's layers they do. Many windows rest on that, so a note gives rev-vdW-DF2's value with shared crowding where it differs. Each cycle has its own list of steps, whose choice can change a carbon-bearing precursor's growth hundreds of times, and decide whether there is any. A full layer can jam, since a step's products need their whole size in it, which can give a false lack of growth. Growth can be very sensitive to those sizes: making one residue 7% smaller cut one cycle's a hundredfold, and giving fragments that differ only in H their own sizes, in place of one, moved some onsets by over 200 K, in several functionals alike. Growth counts as the film's where it's near its composition, the precursor doesn't go on depositing with its residues, and no one foreign solid stays favoured, with over one atom a nm² of its foreign elements on the face, through all the doses (in unlimited growth, the precursor's) of the last cycle, or of most of the last ones where they swing. One usually is after some dose, so a real film may be impure. Growth doesn't count as self-limited where a longer dose of the precursor, or of a co-reactant with Al or Zn, was found to raise the deposit steeply, to several layers. All four functionals put every checked deposition from a halide, a carbonyl or RuO4 too far uphill, by about half of its enthalpy's mean size, so a lack of growth, or etching, may be false even where they agree. This model missed our pass mark against published processes (70% of each outcome right, and temperatures within 50 K, better than guessing their median and 75% in order). So did an earlier version, whose cases guided its changes. It ran at its own doses, on flat faces, and is fitted to no case, but wasn't built blind to any. Growth counted, self-limited or not, at any temperature that the paper tried, unless one foreign solid stayed favoured. The figures are rev-vdW-DF2's. Its new cases are too few for a pass. Of 6 processes that grew the metal, it grew it in 3, but all of those are just old cases with one more dose. In 6 that grew an oxide or a nitride, it grew no metal, but nothing else either. For 7 precursors, its temperatures of decomposition were a mean 219 K from the published ones (42% of the absolute temperature; +162 K with its sign), or 120 K (23%; +40 K) if their carbon can become graphite, against 85 K for guessing their median. Many of the published ones are only upper bounds, and one is disputed. On the old cases, which are no test of the changes, it grew the metal in 19 of the 24 that did (RPBE in 4, and rev-vdW-DF2 in 2 if every adsorbate crowds every other), and wrongly in 3 of the 11 that didn't. It was off by 78 K (16%; +58 K) in 18 lowest reported temperatures of growth, against 47 K for guessing, and by 267 K (50%; +255 K) in 8 of decomposition, or 126 K (24%; +37 K) with graphite, against 86 K. Temperatures outside 50 to 650 °C count as those ends, and without graphite 9 of the 15 precursors didn't decompose below 650 °C. Most of the processes that grew the metal burn the ligands of Ru, Rh or Ir, and none confirms the model's growth from a chloride, or of a silicide or an aluminide. The model also missed our pass mark on published processes for Co, Cu, Ni, Pt, W and four nitrides, with no silicide or aluminide among them. They were listed beforehand, but the model was then changed after runs on closely related cycles, and a few weren't calculated. In rev-vdW-DF2 it grew the metal in 13 of 15 that did (7 if every adsorbate crowds every other, and 4 in RPBE), though two of those were only a Cu precursor's own decomposition. The count stayed at 13 until more of nitrogen's steps were added, which made it 14, but that came after these results had been seen, so the gain is no test. It grew the metal in just 2 of 12 more that had been set aside as poorer tests. It grew a conducting nitride in 2 of 10 that did, and only from 450 °C. Of 28 that gave an oxide, another nitride or nothing, it wrongly grew the conductor in 11 (4 with that crowding), and nothing in 14. With O₂ or O₃ as the only co-reactant, all 12 processes of Co, Cu, Ni and W really gave oxides, but it gave the metal in 7. It was off by a mean 122 K (23% of the absolute temperature; +89 K with its sign) in 11 lowest reported temperatures of growth, most of all on the nitrides, against 79 K for guessing their median. In 11 temperatures of decomposition, many only bounds and none on Cu or Ni, it was off by 264 K (51%; +264 K), or 135 K (26%; +84 K) with graphite, against 66 K. Those figures count as 650 °C the 2 that didn't grow below that, and the 7 that didn't decompose (1 with graphite)."], "members": [{"member": "(CH3)2NNH2", "note": "The precursor's carbon has no sink in the model's main runs, so any that stays shuts the face, and limits the growth by assumption. A lack of deposition by the precursor alone, or a window's upper end, is therefore no sign that it's stable. In the other limit, if its carbon can also become graphite with no barrier, which may be too easy, the precursor alone first goes on depositing at 450 °C in rev-vdW-DF2. Only bare C atoms and chains become graphite, so any other fragments can jam the face, and delay that by over 100 K.", "rev-vdW-DF2": 0.0, "r²SCAN+rVV10": 0.0, "optB88-vdW": 0.0, "RPBE": 0.0}, {"member": "(CH3)3CNH2", "note": "The precursor's carbon has no sink in the model's main runs, so any that stays shuts the face, and limits the growth by assumption. A lack of deposition by the precursor alone, or a window's upper end, is therefore no sign that it's stable. In the other limit, if its carbon can also become graphite with no barrier, which may be too easy, the precursor alone first goes on depositing at 450 °C in rev-vdW-DF2. Only bare C atoms and chains become graphite, so any other fragments can jam the face, and delay that by over 100 K.", "rev-vdW-DF2": 0.0, "r²SCAN+rVV10": 0.0, "optB88-vdW": 0.0, "RPBE": 0.0}, {"member": "Al(CH3)3", "note": "The precursor's carbon has no sink in the model's main runs, so any that stays shuts the face, and limits the growth by assumption. A lack of deposition by the precursor alone, or a window's upper end, is therefore no sign that it's stable. In the other limit, if its carbon can also become graphite with no barrier, which may be too easy, the precursor alone first goes on depositing at 450 °C in rev-vdW-DF2. Only bare C atoms and chains become graphite, so any other fragments can jam the face, and delay that by over 100 K.", "rev-vdW-DF2": 0.0, "r²SCAN+rVV10": 0.0, "optB88-vdW": 0.0, "RPBE": 0.0}, {"member": "AlH3(N(CH3)3)", "note": "The precursor's carbon has no sink in the model's main runs, so any that stays shuts the face, and limits the growth by assumption. A lack of deposition by the precursor alone, or a window's upper end, is therefore no sign that it's stable. In the other limit, if its carbon can also become graphite with no barrier, which may be too easy, the precursor alone first goes on depositing at 450 °C in rev-vdW-DF2. Only bare C atoms and chains become graphite, so any other fragments can jam the face, and delay that by over 100 K.", "rev-vdW-DF2": 0.0, "r²SCAN+rVV10": 0.0, "optB88-vdW": 0.0, "RPBE": 0.0}, {"member": "B2H6", "note": "The precursor's carbon has no sink in the model's main runs, so any that stays shuts the face, and limits the growth by assumption. A lack of deposition by the precursor alone, or a window's upper end, is therefore no sign that it's stable. In the other limit, if its carbon can also become graphite with no barrier, which may be too easy, the precursor alone first goes on depositing at 450 °C in rev-vdW-DF2. Only bare C atoms and chains become graphite, so any other fragments can jam the face, and delay that by over 100 K.", "rev-vdW-DF2": 0.0, "r²SCAN+rVV10": 0.0, "optB88-vdW": 0.0, "RPBE": 0.0}, {"member": "CH3CH(CH3)OH", "note": "The precursor's carbon has no sink in the model's main runs, so any that stays shuts the face, and limits the growth by assumption. A lack of deposition by the precursor alone, or a window's upper end, is therefore no sign that it's stable. In the other limit, if its carbon can also become graphite with no barrier, which may be too easy, the precursor alone first goes on depositing at 450 °C in rev-vdW-DF2. Only bare C atoms and chains become graphite, so any other fragments can jam the face, and delay that by over 100 K.", "rev-vdW-DF2": 0.0, "r²SCAN+rVV10": 0.0, "optB88-vdW": 0.0, "RPBE": 0.0}, {"member": "CH3CH2I and then H2", "note": "The precursor's carbon has no sink in the model's main runs, so any that stays shuts the face, and limits the growth by assumption. A lack of deposition by the precursor alone, or a window's upper end, is therefore no sign that it's stable. In the other limit, if its carbon can also become graphite with no barrier, which may be too easy, the precursor alone first goes on depositing at 450 °C in rev-vdW-DF2. Only bare C atoms and chains become graphite, so any other fragments can jam the face, and delay that by over 100 K.", "rev-vdW-DF2": 0.0, "r²SCAN+rVV10": 0.0, "optB88-vdW": 0.0, "RPBE": 0.0}, {"member": "CH3CH2OH", "note": "The precursor's carbon has no sink in the model's main runs, so any that stays shuts the face, and limits the growth by assumption. A lack of deposition by the precursor alone, or a window's upper end, is therefore no sign that it's stable. In the other limit, if its carbon can also become graphite with no barrier, which may be too easy, the precursor alone first goes on depositing at 450 °C in rev-vdW-DF2. Only bare C atoms and chains become graphite, so any other fragments can jam the face, and delay that by over 100 K.", "rev-vdW-DF2": 0.0, "r²SCAN+rVV10": 0.0, "optB88-vdW": 0.0, "RPBE": 0.0}, {"member": "CH3OH", "note": "The precursor's carbon has no sink in the model's main runs, so any that stays shuts the face, and limits the growth by assumption. A lack of deposition by the precursor alone, or a window's upper end, is therefore no sign that it's stable. In the other limit, if its carbon can also become graphite with no barrier, which may be too easy, the precursor alone first goes on depositing at 450 °C in rev-vdW-DF2. Only bare C atoms and chains become graphite, so any other fragments can jam the face, and delay that by over 100 K.", "rev-vdW-DF2": 0.0, "r²SCAN+rVV10": 0.0, "optB88-vdW": 0.0, "RPBE": 0.0}, {"member": "H2", "note": "The precursor's carbon has no sink in the model's main runs, so any that stays shuts the face, and limits the growth by assumption. A lack of deposition by the precursor alone, or a window's upper end, is therefore no sign that it's stable. In the other limit, if its carbon can also become graphite with no barrier, which may be too easy, the precursor alone first goes on depositing at 450 °C in rev-vdW-DF2. Only bare C atoms and chains become graphite, so any other fragments can jam the face, and delay that by over 100 K.", "rev-vdW-DF2": 0.0, "r²SCAN+rVV10": 0.0, "optB88-vdW": 0.0, "RPBE": 0.0}, {"member": "H2O", "note": "The precursor's carbon has no sink in the model's main runs, so any that stays shuts the face, and limits the growth by assumption. A lack of deposition by the precursor alone, or a window's upper end, is therefore no sign that it's stable. In the other limit, if its carbon can also become graphite with no barrier, which may be too easy, the precursor alone first goes on depositing at 450 °C in rev-vdW-DF2. Only bare C atoms and chains become graphite, so any other fragments can jam the face, and delay that by over 100 K. Near or below the simulated amounts of O*, DFT's layers rebuild the face or react, so their saturation is unsure, and a real face may go on reacting.", "rev-vdW-DF2": 0.0, "r²SCAN+rVV10": 0.0, "optB88-vdW": 0.0, "RPBE": 0.0}, {"member": "H2O2", "note": "The precursor's carbon has no sink in the model's main runs, so any that stays shuts the face, and limits the growth by assumption. A lack of deposition by the precursor alone, or a window's upper end, is therefore no sign that it's stable. In the other limit, if its carbon can also become graphite with no barrier, which may be too easy, the precursor alone first goes on depositing at 450 °C in rev-vdW-DF2. Only bare C atoms and chains become graphite, so any other fragments can jam the face, and delay that by over 100 K. Near or below the simulated amounts of O*, DFT's layers rebuild the face or react, so their saturation is unsure, and a real face may go on reacting.", "rev-vdW-DF2": 0.0, "r²SCAN+rVV10": 0.0, "optB88-vdW": 0.0, "RPBE": 0.0}, {"member": "HCHO", "note": "The precursor's carbon has no sink in the model's main runs, so any that stays shuts the face, and limits the growth by assumption. A lack of deposition by the precursor alone, or a window's upper end, is therefore no sign that it's stable. In the other limit, if its carbon can also become graphite with no barrier, which may be too easy, the precursor alone first goes on depositing at 450 °C in rev-vdW-DF2. Only bare C atoms and chains become graphite, so any other fragments can jam the face, and delay that by over 100 K. In rev-vdW-DF2, r²SCAN+rVV10 and optB88-vdW the equations couldn't be integrated at some temperatures up to 400 °C, which count as giving no growth. Near or below the simulated amounts of O*, DFT's layers rebuild the face or react, so their saturation is unsure, and a real face may go on reacting.", "rev-vdW-DF2": 0.0, "r²SCAN+rVV10": 0.0, "optB88-vdW": 0.0, "RPBE": 0.0}, {"member": "HCOOH", "note": "The precursor's carbon has no sink in the model's main runs, so any that stays shuts the face, and limits the growth by assumption. A lack of deposition by the precursor alone, or a window's upper end, is therefore no sign that it's stable. In the other limit, if its carbon can also become graphite with no barrier, which may be too easy, the precursor alone first goes on depositing at 450 °C in rev-vdW-DF2. Only bare C atoms and chains become graphite, so any other fragments can jam the face, and delay that by over 100 K. Near or below the simulated amounts of O*, DFT's layers rebuild the face or react, so their saturation is unsure, and a real face may go on reacting.", "rev-vdW-DF2": 0.0, "r²SCAN+rVV10": 0.0, "optB88-vdW": 0.0, "RPBE": 0.0}, {"member": "HI and then H2", "note": "The precursor's carbon has no sink in the model's main runs, so any that stays shuts the face, and limits the growth by assumption. A lack of deposition by the precursor alone, or a window's upper end, is therefore no sign that it's stable. In the other limit, if its carbon can also become graphite with no barrier, which may be too easy, the precursor alone first goes on depositing at 450 °C in rev-vdW-DF2. Only bare C atoms and chains become graphite, so any other fragments can jam the face, and delay that by over 100 K.", "rev-vdW-DF2": 0.0, "r²SCAN+rVV10": 0.0, "optB88-vdW": 0.0, "RPBE": 0.0}, {"member": "N2H4", "note": "The precursor's carbon has no sink in the model's main runs, so any that stays shuts the face, and limits the growth by assumption. A lack of deposition by the precursor alone, or a window's upper end, is therefore no sign that it's stable. In the other limit, if its carbon can also become graphite with no barrier, which may be too easy, the precursor alone first goes on depositing at 450 °C in rev-vdW-DF2. Only bare C atoms and chains become graphite, so any other fragments can jam the face, and delay that by over 100 K. Near or below the simulated amounts of NH* and N*, DFT's layers rebuild the face or react, so their saturation is unsure, and a real face may go on reacting.", "rev-vdW-DF2": 0.0, "r²SCAN+rVV10": 0.0, "optB88-vdW": 0.0, "RPBE": 0.0}, {"member": "N2O", "note": "The precursor's carbon has no sink in the model's main runs, so any that stays shuts the face, and limits the growth by assumption. A lack of deposition by the precursor alone, or a window's upper end, is therefore no sign that it's stable. In the other limit, if its carbon can also become graphite with no barrier, which may be too easy, the precursor alone first goes on depositing at 450 °C in rev-vdW-DF2. Only bare C atoms and chains become graphite, so any other fragments can jam the face, and delay that by over 100 K. Near or below the simulated amounts of O*, DFT's layers rebuild the face or react, so their saturation is unsure, and a real face may go on reacting.", "rev-vdW-DF2": 0.0, "r²SCAN+rVV10": 0.0, "optB88-vdW": 0.0, "RPBE": 0.0}, {"member": "NH3", "note": "The precursor's carbon has no sink in the model's main runs, so any that stays shuts the face, and limits the growth by assumption. A lack of deposition by the precursor alone, or a window's upper end, is therefore no sign that it's stable. In the other limit, if its carbon can also become graphite with no barrier, which may be too easy, the precursor alone first goes on depositing at 450 °C in rev-vdW-DF2. Only bare C atoms and chains become graphite, so any other fragments can jam the face, and delay that by over 100 K. Near or below the simulated amounts of NH* and N*, DFT's layers rebuild the face or react, so their saturation is unsure, and a real face may go on reacting.", "rev-vdW-DF2": 0.0, "r²SCAN+rVV10": 0.0, "optB88-vdW": 0.0, "RPBE": 0.0}, {"member": "NH3 and then H2", "note": "The precursor's carbon has no sink in the model's main runs, so any that stays shuts the face, and limits the growth by assumption. A lack of deposition by the precursor alone, or a window's upper end, is therefore no sign that it's stable. In the other limit, if its carbon can also become graphite with no barrier, which may be too easy, the precursor alone first goes on depositing at 450 °C in rev-vdW-DF2. Only bare C atoms and chains become graphite, so any other fragments can jam the face, and delay that by over 100 K. Near or below the simulated amounts of NH* and N*, DFT's layers rebuild the face or react, so their saturation is unsure, and a real face may go on reacting.", "rev-vdW-DF2": 0.0, "r²SCAN+rVV10": 0.0, "optB88-vdW": 0.0, "RPBE": 0.0}, {"member": "O2", "note": "With O2 or O3 alone, all 12 checked published processes of Co, Cu, Ni and W gave oxides, which can't grow in these cycles, so the growth of metallic W is probably false. The precursor's carbon has no sink in the model's main runs, so any that stays shuts the face, and limits the growth by assumption. A lack of deposition by the precursor alone, or a window's upper end, is therefore no sign that it's stable. In the other limit, if its carbon can also become graphite with no barrier, which may be too easy, the precursor alone first goes on depositing at 450 °C in rev-vdW-DF2. Only bare C atoms and chains become graphite, so any other fragments can jam the face, and delay that by over 100 K. Near or below the simulated amounts of O*, DFT's layers rebuild the face or react, so their saturation is unsure, and a real face may go on reacting.", "rev-vdW-DF2": 0.0, "r²SCAN+rVV10": 0.0, "optB88-vdW": 0.0, "RPBE": 0.0}, {"member": "O2 and then CH3OH", "note": "The precursor's carbon has no sink in the model's main runs, so any that stays shuts the face, and limits the growth by assumption. A lack of deposition by the precursor alone, or a window's upper end, is therefore no sign that it's stable. In the other limit, if its carbon can also become graphite with no barrier, which may be too easy, the precursor alone first goes on depositing at 450 °C in rev-vdW-DF2. Only bare C atoms and chains become graphite, so any other fragments can jam the face, and delay that by over 100 K. Near or below the simulated amounts of O*, DFT's layers rebuild the face or react, so their saturation is unsure, and a real face may go on reacting.", "rev-vdW-DF2": 0.0, "r²SCAN+rVV10": 0.0, "optB88-vdW": 0.0, "RPBE": 0.0}, {"member": "O2 and then H2", "note": "The precursor's carbon has no sink in the model's main runs, so any that stays shuts the face, and limits the growth by assumption. A lack of deposition by the precursor alone, or a window's upper end, is therefore no sign that it's stable. In the other limit, if its carbon can also become graphite with no barrier, which may be too easy, the precursor alone first goes on depositing at 450 °C in rev-vdW-DF2. Only bare C atoms and chains become graphite, so any other fragments can jam the face, and delay that by over 100 K. Near or below the simulated amounts of O*, DFT's layers rebuild the face or react, so their saturation is unsure, and a real face may go on reacting.", "rev-vdW-DF2": 0.0, "r²SCAN+rVV10": 0.0, "optB88-vdW": 0.0, "RPBE": 0.0}, {"member": "O2 and then NH3", "note": "The precursor's carbon has no sink in the model's main runs, so any that stays shuts the face, and limits the growth by assumption. A lack of deposition by the precursor alone, or a window's upper end, is therefore no sign that it's stable. In the other limit, if its carbon can also become graphite with no barrier, which may be too easy, the precursor alone first goes on depositing at 450 °C in rev-vdW-DF2. Only bare C atoms and chains become graphite, so any other fragments can jam the face, and delay that by over 100 K. Near or below the simulated amounts of O*, DFT's layers rebuild the face or react, so their saturation is unsure, and a real face may go on reacting.", "rev-vdW-DF2": 0.0, "r²SCAN+rVV10": 0.0, "optB88-vdW": 0.0, "RPBE": 0.0}, {"member": "O3", "note": "With O2 or O3 alone, all 12 checked published processes of Co, Cu, Ni and W gave oxides, which can't grow in these cycles, so the growth of metallic W is probably false. The precursor's carbon has no sink in the model's main runs, so any that stays shuts the face, and limits the growth by assumption. A lack of deposition by the precursor alone, or a window's upper end, is therefore no sign that it's stable. In the other limit, if its carbon can also become graphite with no barrier, which may be too easy, the precursor alone first goes on depositing at 450 °C in rev-vdW-DF2. Only bare C atoms and chains become graphite, so any other fragments can jam the face, and delay that by over 100 K. Near or below the simulated amounts of O*, DFT's layers rebuild the face or react, so their saturation is unsure, and a real face may go on reacting.", "rev-vdW-DF2": 0.0, "r²SCAN+rVV10": 0.0, "optB88-vdW": 0.0, "RPBE": 0.0}, {"member": "O3 and then H2", "note": "The precursor's carbon has no sink in the model's main runs, so any that stays shuts the face, and limits the growth by assumption. A lack of deposition by the precursor alone, or a window's upper end, is therefore no sign that it's stable. In the other limit, if its carbon can also become graphite with no barrier, which may be too easy, the precursor alone first goes on depositing at 450 °C in rev-vdW-DF2. Only bare C atoms and chains become graphite, so any other fragments can jam the face, and delay that by over 100 K. Near or below the simulated amounts of O*, DFT's layers rebuild the face or react, so their saturation is unsure, and a real face may go on reacting.", "rev-vdW-DF2": 0.0, "r²SCAN+rVV10": 0.0, "optB88-vdW": 0.0, "RPBE": 0.0}, {"member": "Si2H6", "note": "The precursor's carbon has no sink in the model's main runs, so any that stays shuts the face, and limits the growth by assumption. A lack of deposition by the precursor alone, or a window's upper end, is therefore no sign that it's stable. In the other limit, if its carbon can also become graphite with no barrier, which may be too easy, the precursor alone first goes on depositing at 450 °C in rev-vdW-DF2. Only bare C atoms and chains become graphite, so any other fragments can jam the face, and delay that by over 100 K.", "rev-vdW-DF2": 0.0, "r²SCAN+rVV10": 0.0, "optB88-vdW": 0.0, "RPBE": 0.0}, {"member": "SiH(CH3)3", "note": "The precursor's carbon has no sink in the model's main runs, so any that stays shuts the face, and limits the growth by assumption. A lack of deposition by the precursor alone, or a window's upper end, is therefore no sign that it's stable. In the other limit, if its carbon can also become graphite with no barrier, which may be too easy, the precursor alone first goes on depositing at 450 °C in rev-vdW-DF2. Only bare C atoms and chains become graphite, so any other fragments can jam the face, and delay that by over 100 K.", "rev-vdW-DF2": 0.0, "r²SCAN+rVV10": 0.0, "optB88-vdW": 0.0, "RPBE": 0.0}, {"member": "SiH4", "note": "The precursor's carbon has no sink in the model's main runs, so any that stays shuts the face, and limits the growth by assumption. A lack of deposition by the precursor alone, or a window's upper end, is therefore no sign that it's stable. In the other limit, if its carbon can also become graphite with no barrier, which may be too easy, the precursor alone first goes on depositing at 450 °C in rev-vdW-DF2. Only bare C atoms and chains become graphite, so any other fragments can jam the face, and delay that by over 100 K.", "rev-vdW-DF2": 0.0, "r²SCAN+rVV10": 0.0, "optB88-vdW": 0.0, "RPBE": 0.0}, {"member": "Zn(C2H5)2", "note": "The precursor's carbon has no sink in the model's main runs, so any that stays shuts the face, and limits the growth by assumption. A lack of deposition by the precursor alone, or a window's upper end, is therefore no sign that it's stable. In the other limit, if its carbon can also become graphite with no barrier, which may be too easy, the precursor alone first goes on depositing at 450 °C in rev-vdW-DF2. Only bare C atoms and chains become graphite, so any other fragments can jam the face, and delay that by over 100 K. Zn leaves as fast as its vapour pressure in the model allows at 50 °C in rev-vdW-DF2; 200 to 250 °C in r²SCAN+rVV10. That rate is an upper bound, and the pressure can be several powers of ten off, so any etching, onset or end of growth there is unsure.", "rev-vdW-DF2": 0.0, "r²SCAN+rVV10": 0.0, "optB88-vdW": 0.0, "RPBE": 0.0}, {"member": "chd", "note": "The precursor's carbon has no sink in the model's main runs, so any that stays shuts the face, and limits the growth by assumption. A lack of deposition by the precursor alone, or a window's upper end, is therefore no sign that it's stable. In the other limit, if its carbon can also become graphite with no barrier, which may be too easy, the precursor alone first goes on depositing at 450 °C in rev-vdW-DF2. Only bare C atoms and chains become graphite, so any other fragments can jam the face, and delay that by over 100 K.", "rev-vdW-DF2": 0.0, "r²SCAN+rVV10": 0.0, "optB88-vdW": 0.0, "RPBE": 0.0}], "agreement": {"margin": 25.0, "all methods but RPBE": {"on_each_member's_sign": {"agree": 0, "disagree": 0, "too_close_to_tell": 30}, "on_each_pair's_order": {"agree": 0, "disagree": 0, "too_close_to_tell": 435}}, "all methods": {"on_each_member's_sign": {"agree": 0, "disagree": 0, "too_close_to_tell": 30}, "on_each_pair's_order": {"agree": 0, "disagree": 0, "too_close_to_tell": 435}}, "r²SCAN+rVV10 against rev-vdW-DF2": {"on_each_member's_sign": {"agree": 0, "disagree": 0, "too_close_to_tell": 30}, "on_each_pair's_order": {"agree": 0, "disagree": 0, "too_close_to_tell": 435}, "mean_difference": 0.0, "mean_absolute_difference_as_percent_of_the_mean_size": null, "mean_absolute_difference_in_changes_between_members_as_percent_of_their_mean_size": null}, "optB88-vdW against rev-vdW-DF2": {"on_each_member's_sign": {"agree": 0, "disagree": 0, "too_close_to_tell": 30}, "on_each_pair's_order": {"agree": 0, "disagree": 0, "too_close_to_tell": 435}, "mean_difference": 0.0, "mean_absolute_difference_as_percent_of_the_mean_size": null, "mean_absolute_difference_in_changes_between_members_as_percent_of_their_mean_size": null}, "RPBE against rev-vdW-DF2": {"on_each_member's_sign": {"agree": 0, "disagree": 0, "too_close_to_tell": 30}, "on_each_pair's_order": {"agree": 0, "disagree": 0, "too_close_to_tell": 435}, "mean_difference": 0.0, "mean_absolute_difference_as_percent_of_the_mean_size": null, "mean_absolute_difference_in_changes_between_members_as_percent_of_their_mean_size": null}}}]}